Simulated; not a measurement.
{"formula": "LaCuZn4", "space_group": "P-6m2", "property": "plasma frequency and Fermi velocity", "method": {"name": "r²SCAN", "program": "The DFT code and BoltzTraP2 26.3.1", "known_error": "In our tests on 28 metals, its plasma frequencies missed the measured ones by 13% in the median and were mostly too high, most of all in the magnets Fe and FeSn, at 1.7 and 2.6 times the measured."}, "notes": ["BoltzTraP2 interpolated the bands from 171 irreducible k-points. The sums over the Fermi surface are at 300 K, without spin–orbit coupling. The plasma frequency is Drude's, unscreened. All electrons are taken to have one mean free path λ, which isn't calculated. Correlations that make electrons heavier are left out."], "values": {"plasma_frequency_eV": 4.64, "rms_fermi_velocity_1e5_m_per_s": 5.93, "resistivity_times_mean_free_path_1e-16_ohm_m2": 14.5, "lowest_plasma_frequency_eV": 4.34, "highest_plasma_frequency_eV": 5.2, "resistivity_times_mean_free_path_along_best_axis_1e-16_ohm_m2": 12.7, "resistivity_times_mean_free_path_along_worst_axis_1e-16_ohm_m2": 15.6}, "structure": {"cell": {"a": 5.333, "c": 4.22}, "sites": [["La", "1a", 0, 0, 0], ["Cu", "1c", "1/3", "2/3", 0], ["Zn", "1e", "2/3", "1/3", 0], ["Zn", "3k", 0.4975, 0.5025, 0.5]], "relaxed_in": "r²SCAN", "starting_structure": "a guess, made by putting other elements into another crystal's structure, and relaxing or resizing it with learned potentials"}, "ground_state": {"method": "r²SCAN", "program": "dft", "energy_above_hull_meV_per_atom": 0, "magnetic_order": "none"}, "notes_on_the_results": {"notes": ["The plasma frequency is 4.34 eV in the ab plane and 5.20 along c, with a root mean square of 4.64. On their own k-mesh, these sums have 0.41 states per eV and atom at the Fermi level.", "The resistivity times λ is 15.6 × 10⁻¹⁶ Ω m² in the ab plane and 12.7 along c, with a harmonic mean of 14.5."]}, "run_times": {"this_property": ["r²SCAN single point with band energies, 3 runs (6 atoms, 640 k-points): from 18 s (bands at 72 k-points) to 29 s (bands at 320 k-points) on 4 vCPUs (AMD EPYC), summing to 69 s.", "BoltzTraP2, band interpolation and Boltzmann transport, 2 runs (6 atoms, 5 bands): 9 s (72 irreducible k-points) and 9 s (171 irreducible k-points) on 4 vCPUs (AMD EPYC).", "Together these used 5.8 vCPU-minutes."]}}